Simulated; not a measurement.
{"series": "Adsorption of O on fluorinated crystalline oxides", "what_changes": "the oxide", "about": "These values are gathered from the members' own records, and the series may have further members that aren't given here. A pair of members is compared in the methods that have both. The methods disagree on it if two put it in opposite orders, each by more than any stated margin, and it's otherwise too close to tell if one is within that margin. Signs are counted likewise. A percentage is null where the mean size is within the margin. Agreement between methods doesn't show that they're right.", "quantities": [{"quantity": "adsorption energy, in eV", "methods_and_checks": ["Plane-wave PAW DFT, with one adsorbate in a periodic slab's cell. A learned potential proposed the poses, r²SCAN+rVV10 relaxed the best, and the other functionals took its lowest structure, which they relaxed again on metals and left as it was elsewhere, so another form may be lower in them. Each value is for the lowest structure found in which the adsorbate stays whole, counted from the clean slab and the free adsorbate, and is negative for binding. A member that reacted in every start, or in effect in its lowest structure, is missing. Reactions weren't searched for and no barrier was calculated, so a member with no remark on a lower product may be only metastable too. Members can also differ in their cell, as each one's coverage shows, and unlike surfaces in their slab's thickness and in how fully they're ended."], "members": [{"member": "fluorinated MgO(111), with 13.1 bridging F per nm²", "note": "1.1 per nm²; O bonded to the surface's Mg at 1.93 Å, with 3 Mg–O bonds of the slab opened, reaching below the outermost atoms; its class is unchecked against measurements", "r²SCAN+rVV10": -0.52, "rev-vdW-DF2": -0.91, "RPBE-D3": -0.48, "HSE06-D3": -0.31, "ωB97M-V": -0.45}, {"member": "fluorinated α-Al₂O₃(0001), with 15.3 bridging F per nm²", "note": "0.7 per nm²; no bond to the surface; the search also met a lower product of a reaction, at -0.21 eV in r²SCAN+rVV10; its class is unchecked against measurements", "r²SCAN+rVV10": -0.1, "rev-vdW-DF2": -0.08, "RPBE-D3": -0.07, "HSE06-D3": -0.07, "ωB97M-V": -0.07}, {"member": "α-cristobalite SiO₂(101) with 4.9 F per nm²", "note": "0.6 per nm²; O bonded to the surface's Si at 1.65 Å, with 1 Si–O bond of the slab opened, reaching below the outermost atoms; its class is unchecked against measurements", "r²SCAN+rVV10": -1.08, "rev-vdW-DF2": -1.44, "RPBE-D3": -1.08, "HSE06-D3": -0.84, "ωB97M-V": -0.96}, {"member": "fluorinated anatase TiO₂(101), with 5.2 terminal F and 5.2 bridging F per nm²", "note": "0.9 per nm²; O bonded to the surface's Ti at 2.11 Å, reaching below the outermost atoms; its class is unchecked against measurements", "r²SCAN+rVV10": -1.68, "rev-vdW-DF2": -1.98, "RPBE-D3": -1.46, "HSE06-D3": -1.27, "ωB97M-V": -1.37}, {"member": "fluorinated wurtzite ZnO(10-10), with 11.9 F per nm²", "note": "0.7 per nm²; O bonded to the surface's Zn at 1.98 Å, with 2 Zn–O bonds of the slab opened, reaching below the outermost atoms; counted from a metastable form of the clean slab; its class is unchecked against measurements", "r²SCAN+rVV10": -2.1, "rev-vdW-DF2": -2.33, "RPBE-D3": -1.94, "HSE06-D3": -1.85, "ωB97M-V": -2.0}, {"member": "fluorinated β-Ga₂O₃(010), with 2.9 terminal F and 8.7 bridging F per nm²", "note": "0.7 per nm²; O bonded to the surface's Ga at 1.83 Å, with 1 Ga–O and 1 Ga–F bonds of the slab opened, reaching below the outermost atoms; counted from a metastable form of the clean slab; its class is unchecked against measurements", "r²SCAN+rVV10": -1.53, "rev-vdW-DF2": -1.86, "RPBE-D3": -1.5, "HSE06-D3": -1.32, "ωB97M-V": -1.33}, {"member": "fluorinated rutile GeO₂(110), with 5.6 terminal F and 5.6 bridging F per nm²", "note": "0.9 per nm²; O bonded to the surface's Ge at 1.77 Å, reaching below the outermost atoms; its class is unchecked against measurements", "r²SCAN+rVV10": -0.49, "rev-vdW-DF2": -0.63, "RPBE-D3": -0.08, "HSE06-D3": -0.33, "ωB97M-V": -0.39}, {"member": "fluorinated bixbyite Y₂O₃(111), with 3.1 bridging F per nm²", "note": "0.5 per nm²; O bonded to the surface's Y at 2.30 Å; its class is unchecked against measurements", "r²SCAN+rVV10": -2.99, "rev-vdW-DF2": -3.25, "RPBE-D3": -2.75, "HSE06-D3": -2.79, "ωB97M-V": -2.86}, {"member": "fluorinated monoclinic ZrO₂(-111), with 18.0 F per nm²", "note": "0.8 per nm²; O bonded to the surface's Zr at 2.24 Å, with 2 Zr–O and 2 Zr–F bonds of the slab opened, reaching below the outermost atoms; counted from a metastable form of the clean slab; its class is unchecked against measurements", "r²SCAN+rVV10": -1.73, "rev-vdW-DF2": -2.1, "RPBE-D3": -1.73, "HSE06-D3": -1.42, "ωB97M-V": -1.59}, {"member": "fluorinated bixbyite In₂O₃(111), with 3.4 bridging F per nm²", "note": "0.6 per nm²; O bonded to the surface's In at 2.12 Å, with 1 In–O bond of the slab opened; its class is unchecked against measurements", "r²SCAN+rVV10": -2.14, "rev-vdW-DF2": -2.3, "RPBE-D3": -1.85, "HSE06-D3": -1.91, "ωB97M-V": -2.0}, {"member": "fluorinated rutile SnO₂(110), with 4.7 terminal F and 4.7 bridging F per nm²", "note": "0.8 per nm²; O bonded to the surface's Sn at 1.97 Å, reaching below the outermost atoms; its class is unchecked against measurements", "r²SCAN+rVV10": -0.66, "rev-vdW-DF2": -0.88, "RPBE-D3": -0.35, "HSE06-D3": -0.46, "ωB97M-V": -0.55}, {"member": "fluorinated hexagonal La₂O₃(0001), with 15.0 F per nm²", "note": "0.8 per nm²; O bonded to the surface's La at 2.49 Å, with 4 La–F bonds of the slab opened, reaching below the outermost atoms; counted from another form of the clean slab, 0.53 eV below its first in r²SCAN+rVV10; counted from a metastable form of the clean slab; its class is unchecked against measurements; its own record has a doubt", "r²SCAN+rVV10": -2.85, "rev-vdW-DF2": -3.16, "RPBE-D3": -2.74, "HSE06-D3": -2.65, "ωB97M-V": -2.82}, {"member": "fluorinated monoclinic HfO₂(-111), with 18.3 F per nm²", "note": "0.8 per nm²; O bonded to the surface's Hf at 2.23 Å, with 2 Hf–O and 2 Hf–F bonds of the slab opened, reaching below the outermost atoms; counted from a metastable form of the clean slab; its class is unchecked against measurements", "r²SCAN+rVV10": -1.65, "rev-vdW-DF2": -2.04, "RPBE-D3": -1.68, "HSE06-D3": -1.39, "ωB97M-V": -1.55}], "agreement": {"margin": 0.05, "all methods": {"on_each_member's_sign": {"agree": 13, "disagree": 0}, "on_each_pair's_order": {"agree": 69, "disagree": 2, "too_close_to_tell": 7}}, "rev-vdW-DF2 against r²SCAN+rVV10": {"on_each_member's_sign": {"agree": 13, "disagree": 0}, "on_each_pair's_order": {"agree": 73, "disagree": 0, "too_close_to_tell": 5}, "mean_difference": -0.265, "mean_absolute_difference_as_percent_of_the_mean_size": 17.8, "mean_absolute_difference_in_changes_between_members_as_percent_of_their_mean_size": 12.6}, "RPBE-D3 against r²SCAN+rVV10": {"on_each_member's_sign": {"agree": 13, "disagree": 0}, "on_each_pair's_order": {"agree": 69, "disagree": 1, "too_close_to_tell": 8}, "mean_difference": 0.139, "mean_absolute_difference_as_percent_of_the_mean_size": 9.6, "mean_absolute_difference_in_changes_between_members_as_percent_of_their_mean_size": 15.7}, "HSE06-D3 against r²SCAN+rVV10": {"on_each_member's_sign": {"agree": 13, "disagree": 0}, "on_each_pair's_order": {"agree": 72, "disagree": 0, "too_close_to_tell": 6}, "mean_difference": 0.224, "mean_absolute_difference_as_percent_of_the_mean_size": 14.9, "mean_absolute_difference_in_changes_between_members_as_percent_of_their_mean_size": 8.5}, "ωB97M-V against r²SCAN+rVV10": {"on_each_member's_sign": {"agree": 13, "disagree": 0}, "on_each_pair's_order": {"agree": 71, "disagree": 0, "too_close_to_tell": 7}, "mean_difference": 0.122, "mean_absolute_difference_as_percent_of_the_mean_size": 8.1, "mean_absolute_difference_in_changes_between_members_as_percent_of_their_mean_size": 7.3}}}]}